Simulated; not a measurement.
{"property": "local vibrational modes of a defect", "host": "zinc-blende ZnTe", "formula": "ZnTe", "defect": "a vacancy of Te paired with an interstitial H", "symbol": "v_Te–H_i", "charge": "+1", "space_group_of_the_host": "F-43m", "series": ["Local modes of an interstitial H paired with another defect, in zinc-blende ZnTe", "Local modes of v_Te–H_i in zinc-blende ZnTe, by charge", "Local modes of v_Te–H_i(+1) across hosts"], "method": "Every value is calculated by DFT, and not measured, in the plane-wave PAW program VASP 6.6.1, and is in the meta-GGA r²SCAN unless it's under another method's name. The cell has 64 sites, on the lattice of r²SCAN in our DFT code, with a shifted 2×2×2 k-mesh, a cutoff of 500 eV and the PAW files H_GW, Te_GW and Zn_GW. Its charge has a uniform background, and its forces no correction for that. Each run began with a rough one in PBEsol, from neutral atoms, whose mismatch in charge can set off a BRMIX warning there. The form and spin that it starts from were the lowest at this charge in HSE06, in a search of many sites, shapes and spins in our DFT code, on an earlier build, in which this charge is stable for some Fermi levels. That leaves out states whose carrier spreads into the host's bands. Such a search misses a lower form in about 4% of cases. r²SCAN relaxed that start, and moved the light atom (H#1) by ±0.02 Å along three axes. The other force constants began as the perfect supercell's in r²SCAN, with guessed springs for new bonds. Those that a local mode needs were then calculated, by further moves along it, until at least 95% of it lay along calculated moves. That analysis is by our own code. To compare methods, r²SCAN, the screened hybrid HSE06 and the GGAs PBEsol and RPBE were each set to relax the defect in a cell of 64 sites with one k-point, and to move it there along the highest of those modes, up to three (only the highest of a degenerate set), allowing for a small change in their shape. All keep that one lattice. Each method's own would change its values. A stretch's anharmonic levels solve Schrödinger's equation on r²SCAN's curve along that mode alone. That leaves out its coupling to bends, rotation and the neighbours' own motion, which matters most for H between two atoms or in a strong hydrogen bond. There is no dispersion term, spin–orbit coupling, temperature or zero-point expansion of the lattice.", "lab_check": "For modes of H, r²SCAN passed a check against 43 measured lines, mostly stretches, in Si, Ge, III–V and II–VI compounds and oxides. Taking the anharmonic fundamental where one is given, it was 3.3% off on average and 12% at worst, and its changes between defects in one host were 15% off, with the right sign in all 61 that were over 3%. Ten of those stretches have only a harmonic value, which was 5% too high on average. With the same anharmonic shifts, HSE06 was about 4% off (mostly too high), PBEsol 6% (mostly too low) and RPBE 3%. Over both H and heavier atoms, 45 isotope shifts were 4.6% off. Most of the measured lines were read in abstracts, reviews and tables, and no mode in a gap of the host's bands was among them.", "known_error": "No larger cell was tried in this host. In silicon, a cell of this size with this k-mesh mostly gave wavenumbers up to 3% lower than one of 216 sites, and another structure for H beside Pt or Ag. Harder PAW files at 950 eV changed 115 defects' modes by 0.5% on average and 7% at most. Moving every atom changed three defects' by at most 0.2%. A mode near a band's edge can count as local in one cell and not in another, and one can be missed if it's weakly localised, above all in a gap, or if it lies mostly on a displaced neighbour. Under 1,000 cm⁻¹ HSE06's values, which come from its forces, are now and then rough. ", "definitions": "A local mode here lies outside the perfect crystal's phonon bands (over 1% above their top, or in a gap and 2.5% clear of them), and has at least 30% of its kinetic energy on the light atoms and their neighbours. The defect's other atoms may have modes of their own, which are given apart, and only where they were calculated and lie over 2% above the bands. The point group is that of the atoms within about 3 Å of the defect, to 0.05 Å. Modes that it makes degenerate are given as one, at their mean, since the cell's shape and its k-points can split them, and can lower the point group too. Wavenumbers are harmonic unless they're called anharmonic, and are for each element's commonest isotope. Whether a mode shows in infrared absorption or Raman scattering isn't calculated. A light atom's force constants and own wavenumbers are with every other atom held, along its three principal axes, and aren't lines of a spectrum. Its quartiles are those of the wavenumbers among which its kinetic energy along that axis is shared once all atoms move. Inside the host's bands these are rough, since they rest mostly on the perfect crystal's force constants, and are no sharp lines. A small v is a vacancy.", "structure_in_r²SCAN": {"shape": "One H lies between the sites, with 2 Zn at 1.79 Å. A 4-fold site of Te is empty, 1.07 Å from the H.", "point_group": "C2v", "atoms_Å": {"H#1": "0.000 0.000 0.000", "Zn#2": "-1.205 0.545 1.205", "Zn#3": "1.205 0.544 -1.205", "Zn#4": "-1.888 -2.968 -1.892", "Zn#5": "1.888 -2.964 1.885"}, "largest_force_left_eV/Å": 0.01}, "electrons_in_r²SCAN": {"net_spin_μB": 0, "least_gap_within_one_spin_at_the_k_point_eV": 2.04, "energies_of_other_net_spins_above_it_unrelaxed_with_64_sites_and_one_k_point_eV": {"2 μB": 2.38}}, "top_of_the_host's_phonon_bands_in_r²SCAN": "204 cm⁻¹, from the force constants of a perfect cell of 216 sites. Those lack the long-range field of the longest longitudinal optical waves, which may lie higher, or in a gap. Without that field a gap among the optical bands can also close, and a mode in it then isn't listed.", "local_modes": [{"r²SCAN_wavenumber_cm⁻¹": 1088, "degeneracy": 1, "lies": "435% above the host's phonon bands", "motion": "H#1 moves to and fro between Zn#3 and Zn#2, lengthening one distance as it shortens the other: an asymmetric stretch.", "shares_of_its_kinetic_energy": {"H#1": 1.0}, "moves_for_a_longest_of_1": {"H#1": "-0.71 0.00 0.71"}, "changes_of_bonds_with_those_moves": {"H#1–Zn#3": 0.96, "H#1–Zn#2": -0.96}, "direction_of_H#1's_move": "0° from a ⟨110⟩ direction", "isotopes_in_r²SCAN": [{"change": "D in place of H at H#1", "wavenumber_cm⁻¹": 771, "shift_cm⁻¹": -317.0, "ratio_of_H's_to_D's": 1.411}], "anharmonic_in_r²SCAN": {"fundamental_cm⁻¹": "not given, as the stretch pulls on the neighbours too hard for one coordinate to describe it, which makes its harmonic value rough too", "change_in_Zn#3–H#1_in_Å_and_energy_in_eV": ["-0.426 0.681", "-0.213 0.123", "0.000 0.000", "0.213 0.125", "0.426 0.683"]}, "by_method_with_64_sites_and_one_k_point_cm⁻¹": {"r²SCAN": 1079, "HSE06": 1097, "PBEsol": 1076, "RPBE": 1106}, "methods'_range_as_%_of_their_mean": 2.8}, {"r²SCAN_wavenumber_cm⁻¹": 731, "degeneracy": 1, "lies": "259% above the host's phonon bands", "motion": "H#1 moves across its bonds to Zn#3 and Zn#2: a bend, or wag.", "shares_of_its_kinetic_energy": {"H#1": 0.99}, "moves_for_a_longest_of_1": {"H#1": "0.00 -1.00 0.00"}, "changes_of_bonds_with_those_moves": {"H#1–Zn#3": 0.31, "H#1–Zn#2": 0.31}, "direction_of_H#1's_move": "0° from a ⟨100⟩ direction", "isotopes_in_r²SCAN": [{"change": "D in place of H at H#1", "wavenumber_cm⁻¹": 521, "shift_cm⁻¹": -210.1, "ratio_of_H's_to_D's": 1.404}], "by_method_with_64_sites_and_one_k_point_cm⁻¹": {"r²SCAN": 739, "HSE06": 730, "PBEsol": 704, "RPBE": 741}, "methods'_range_as_%_of_their_mean": 5.1}, {"r²SCAN_wavenumber_cm⁻¹": 612, "degeneracy": 1, "lies": "201% above the host's phonon bands", "motion": "H#1 moves across its bonds to Zn#3 and Zn#2: a bend, or wag.", "shares_of_its_kinetic_energy": {"H#1": 0.99}, "moves_for_a_longest_of_1": {"H#1": "0.71 0.00 0.71"}, "direction_of_H#1's_move": "0° from a ⟨110⟩ direction", "isotopes_in_r²SCAN": [{"change": "D in place of H at H#1", "wavenumber_cm⁻¹": 434, "shift_cm⁻¹": -177.7, "ratio_of_H's_to_D's": 1.41}], "by_method_with_64_sites_and_one_k_point_cm⁻¹": {"r²SCAN": 607, "HSE06": 578, "PBEsol": 580, "RPBE": 564}, "methods'_range_as_%_of_their_mean": 7.3}, {"r²SCAN_wavenumber_cm⁻¹": 155, "degeneracy": 1, "lies": "in the gap between the host's phonon bands, from 142 to 164 cm⁻¹", "motion": "It's mostly a motion of other atoms, with under a tenth of its kinetic energy on H#1.", "shares_of_its_kinetic_energy": {"Zn#2": 0.18, "Zn#3": 0.17}, "moves_for_a_longest_of_1": {"H#1": "0.01 1.00 -0.01", "Zn#2": "-0.42 0.58 0.42", "Zn#3": "0.43 0.51 -0.43"}, "changes_of_bonds_with_those_moves": {"H#1–Zn#3": 0.41, "H#1–Zn#2": 0.45}}], "modes_above_the_bands_on_the_defect's_other_atoms": [{"r²SCAN_wavenumber_cm⁻¹": 219, "atom_with_the_largest_share": "Zn (33%), 4.0 Å from the nearest light atom, with Te at 2.57 Å, Te at 2.57 Å and Te at 2.57 Å"}], "light_atoms_in_r²SCAN": [{"atom": "H#1", "neighbours_Å": {"Zn#3": 1.789, "Zn#2": 1.789}, "angle_between_them_°": 145, "principal_axes": [{"axis": "-0.71 0.00 0.71", "force_constant_eV/Å²": 4.37, "own_wavenumber_cm⁻¹": 1086, "quartiles_cm⁻¹": [1090, 1090, 1090]}, {"axis": "0.00 1.00 0.00", "force_constant_eV/Å²": 1.95, "own_wavenumber_cm⁻¹": 726, "quartiles_cm⁻¹": [730, 730, 730]}, {"axis": "-0.71 0.00 -0.71", "force_constant_eV/Å²": 1.38, "own_wavenumber_cm⁻¹": 610, "quartiles_cm⁻¹": [610, 610, 610]}], "harmonic_zero_point_energy_saved_by_D_meV": 44}], "bonds_by_method_with_64_sites_and_one_k_point_Å": {"mean from H#1 to Zn#3 and Zn#2": {"r²SCAN": 1.791, "HSE06": 1.799, "PBEsol": 1.795, "RPBE": 1.789}}, "host_crystal": {"primitive_cell_Å": ["3.0570 -3.0570 0.0000", "-3.0570 0.0000 -3.0570", "3.0570 3.0570 0.0000"], "supercell_matrices": {"64 sites": [[-2, -4, -2], [-2, 0, 2], [-2, 0, -2]]}}, "run_times": ["r²SCAN relaxation, force constants and local modes, in VASP, in the small cell, on a 2×2×2 k-mesh (64 atoms): 8,336 s on 32 vCPUs (AMD EPYC).", "r²SCAN relaxation and displacements, in VASP, in the small cell (64 atoms): 1,497 s on 16 vCPUs (AMD EPYC).", "HSE06 relaxation and displacements, in VASP, in the small cell (64 atoms): 2,341 s on 32 vCPUs (Intel Xeon).", "PBEsol relaxation and displacements, in VASP, in the small cell (64 atoms): 639 s on 16 vCPUs (AMD EPYC).", "RPBE relaxation and displacements, in VASP, in the small cell (64 atoms): 649 s on 16 vCPUs (AMD EPYC).", "r²SCAN single point at another spin, in VASP, in the small cell (64 atoms): 181 s on 32 vCPUs (Intel Xeon)."]}